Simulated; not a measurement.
{"material": "P-4m2 AlInAs₂(001) [zincblende (100)] on P2₁/c NdS₂(100)", "family": "junctions of semiconductors and insulators", "design": {"substrate": "NdS2", "film": "AlInAs2", "fit": 1}, "method": "One abrupt interface between two stoichiometric slabs in vacuum, at 0 K, with the film strained to the substrate. Indices are on the axes of each space group's standard setting. Each crystal was relaxed beforehand in r²SCAN+rVV10 in VASP. The learned potential PET-MAD ranked its faces and endings, and with D3 chose the arrangement, and but for magnetic metals and some other magnets set the film's thinning and inner displacements and each slab's far face, which DFT holds as they are. r²SCAN+rVV10 in our DFT code (PAW, 480 eV, dipole correction) relaxed up to 6 Å on each side of the interface, and the same atoms of each slab alone, for up to three pairs of endings. The values are those of the pair with the highest work of separation less the cost of its two cuts, which is the potential's less what the bare slabs gain in DFT. Band edges are those of the unstrained bulk crystals in HSE06, plus any spin–orbit shift from r²SCAN in VASP, lined up by the atoms' potentials in each slab's middle, and followed to the interface along any field there.", "check_against_measurements": {"summary": "The valence offsets were compared with published measurements on 103 pairs, whatever face was measured, and the conduction offsets on 40, many of them derived from measured gaps. They were 0.91 and 0.93 eV off (root mean square). Half of the valence offsets were within 0.38 eV, but 19 missed by over 1 eV, and the worst by 3.9 eV. Sorted afterwards, those with a face that is said to be made neutral by a partly filled plane, or with a warning of a field, did no better than predicting no change, and those with a gap of over 6 eV were about 1.2 eV off. The work and the dipole are unchecked. About a fifth of the library was added after this comparison: most of its magnets, ordered alloys and semimetals, every crystal of over 24 atoms, and those with Pr, Nd or a noble gas.", "properties": {"valence offset": {"bar": "missed, with a mean error in a change of 0.92 eV, against a bar of 0.35 and 1.76 for predicting no change", "least_change_taken_as_resolved": "0.95 eV"}, "conduction offset": {"bar": "missed, with a mean error in a change of 0.70 eV, against a bar of 0.35 and 1.42 for predicting no change", "least_change_taken_as_resolved": "0.95 eV"}}}, "warnings": ["Under this face, AlInAs₂'s ordered cell has planes with unlike shares of In and Al, where a random alloy's are alike. So its bare levels and the values belong to this ordering and ending, and needn't be the alloy's.", "The 4f electrons of Nd are held in the core, as for a trivalent atom, by pslibrary's PAW files with an added f projector that was set by agreement with VASP.", "In real NdS₂, 4f levels can lie inside this gap, which may then be narrower, and neither code has them.", "AlInAs₂ is a small ordered cell, which stands for a crystal whose mixed atoms are usually disordered. Its gap and band edges may differ from a random one's by a few tenths of an eV.", "Nothing tests how far the two crystals would react in time, or whether this interface could be grown. Other faces, endings or oxygen contents can give very different values."], "caution": "Some of these results are doubtful; see the notes after them.", "substrate": {"formula": "NdS2", "space_group": "P2_1/c", "lattice_lengths_A": [8.099, 4.035, 8.038], "face": "(100)", "cells_in_the_ending": 1, "outer_planes_before_relaxing": "S₂, Nd₂ at 0.7 Å, S₄ at 3.0 Å", "on_the_relaxed_bare_face": "each element's outermost atom lies at a depth of 0.0 Å for S and 0.8 Å for Nd", "hse06_gap_eV": 1.02, "r2scan_rvv10_gap_without_spin_orbit_coupling_eV": 0.57, "spin_orbit_coupling_included": true, "bare_ionisation_energy_eV": 6.01, "bare_electron_affinity_eV": 4.99}, "film": {"formula": "AlInAs2", "space_group": "P-4m2", "lattice_lengths_A": [4.14, 4.14, 5.898], "face": "(001)", "cells_in_the_ending": 2, "outer_planes_before_relaxing": "In, As₂ at 1.6 Å, Al₂ at 2.9 Å", "on_the_relaxed_bare_face": "each element's outermost atom lies at a depth of 0.0 Å for In, 0.3 Å for As and 1.8 Å for Al", "note": "The lattice lengths are the unstrained crystal's, and the bare levels the strained film's.", "hse06_gap_eV": 1.4, "r2scan_rvv10_gap_without_spin_orbit_coupling_eV": 1.22, "spin_orbit_coupling_included": true, "bare_ionisation_energy_eV": 4.73, "bare_electron_affinity_eV": 3.33}, "fit": "4 cells of AlInAs₂(001) on 2 of NdS₂(100), with [010] along [001], in 64.9 Å² and 136 atoms; the film is strained by −2.5% and −2.9% in the plane and +2.9% along its normal", "values": {"valence_offset_eV": 1.02, "conduction_offset_eV": 1.4, "work_of_separation_J_per_m2": 0.96, "shortest_distance_across_A": 2.79, "interface_dipole_eV": -0.26, "alignment": "a broken gap (type III), with the lower conduction edge in NdS₂ and the higher valence edge in AlInAs₂"}, "standard_errors": {"valence_offset_eV": 0.2, "conduction_offset_eV": 0.2, "interface_dipole_eV": 0.2}, "definitions": {"valence_offset_eV": "The film's valence edge less the substrate's.", "conduction_offset_eV": "The film's conduction edge less the substrate's.", "work_of_separation_J_per_m2": "The energy to part the interface into two relaxed slabs, with the film still strained.", "shortest_distance_across_A": "The shortest distance between an atom of the substrate and one of the film.", "interface_dipole_eV": "How far joining raises the film's levels against the substrate's, from where a common vacuum level puts them.", "standard_errors": "Rough allowances for tied endings, a field in a slab, charge in r²SCAN's bands or a semimetal's gap on the k-mesh. They aren't statistical, and leave out the method's own error."}, "search": ["the learned potential PET-MAD, with D3's dispersion, relaxed 32 placings, and has a work of separation of 0.96 J/m² for this one", "NdS₂ ends, before relaxing and in one cell of its face, in S₂, Nd₂ at 0.7 Å, S₄ at 3.0 Å", "AlInAs₂(001) is made neutral by a partly filled outer plane, and ends, before relaxing and in 2 cells of its face, in In, As₂ at 1.6 Å, Al₂ at 2.9 Å", "AlInAs₂'s indices are on its ordered cell's axes, and its (001) is the (100) face of its parent zincblende", "the potential has no spin, and was given La in place of Nd"], "other_endings": [], "bonding": "shortest distance across 2.79 Å (In–S, the film's atom first); contacts within 1.17 times their covalent radii and 0.7 Å of both atoms' shortest: In–S 6.2 per nm² at 2.79–2.84 Å, As–Nd 6.2 per nm² at 3.35–3.37 Å", "structure": {"cell_A": [[0.0, 8.038, 0.0], [-8.07, 0.0, 0.0], [0.0, 0.0, 60.48]], "symbols": "S S Nd Nd S S S S Nd Nd S S S S Nd Nd S S S S Nd Nd S S S S Nd Nd S S S S Nd Nd S S S S Nd Nd S S S S Nd Nd S S S S Nd Nd S S S S Nd Nd S S S S Nd Nd S S S S Nd Nd S S In As As Al Al As As In In As As Al Al As As In In As As Al Al As As In In As As Al Al As As In In As As Al Al As As In In As As Al Al As As In In As As Al Al As As In In As As Al Al As As In", "substrate_atoms": 72, "positions_from_the_learned_potential_A": [[-2.96, 1.01, 7.01], [-3.09, 5.04, 7.01], [-0.83, 2.97, 7.84], [-1.18, 6.99, 7.84], [-2.64, 3.16, 10.08], [-3.42, 7.18, 10.08], [-1.39, 4.87, 10.12], [-0.62, 0.85, 10.13], [-3.18, 5.05, 12.39], [-2.87, 1.04, 12.39], [-1.05, 7.02, 13.13], [-0.96, 3.01, 13.13], [-2.98, 1.0, 15.29], [-3.07, 5.02, 15.29], [-0.85, 2.97, 16.03], [-1.17, 6.99, 16.03], [-2.64, 3.15, 18.24], [-3.41, 7.17, 18.24], [-1.39, 4.88, 18.28], [-0.63, 0.86, 18.28], [-3.18, 5.06, 20.49], [-2.87, 1.04, 20.49], [-1.05, 7.03, 21.23], [-0.96, 3.01, 21.23], [-2.98, 1.01, 23.39], [-3.07, 5.02, 23.39], [-0.85, 2.98, 24.13], [-1.17, 6.99, 24.13], [-2.63, 3.16, 26.42], [-3.41, 7.19, 26.41], [-1.39, 4.88, 26.45], [-0.63, 0.86, 26.45], [-3.19, 5.03, 28.66], [-2.87, 1.1, 28.66], [-1.19, 7.03, 29.49], [-0.82, 3.01, 29.49], [-7.0, 1.01, 7.01], [-7.13, 5.04, 7.01], [-4.87, 2.97, 7.84], [-5.22, 6.99, 7.84], [-6.67, 3.16, 10.08], [-7.45, 7.18, 10.08], [-5.43, 4.87, 10.12], [-4.66, 0.85, 10.13], [-7.22, 5.05, 12.39], [-6.9, 1.04, 12.39], [-5.09, 7.02, 13.13], [-5.0, 3.01, 13.13], [-7.02, 1.0, 15.29], [-7.11, 5.02, 15.29], [-4.89, 2.97, 16.03], [-5.2, 6.99, 16.03], [-6.68, 3.15, 18.24], [-7.44, 7.17, 18.24], [-5.43, 4.88, 18.28], [-4.66, 0.86, 18.28], [-7.22, 5.06, 20.49], [-6.9, 1.04, 20.49], [-5.09, 7.03, 21.23], [-5.0, 3.01, 21.23], [-7.02, 1.01, 23.39], [-7.11, 5.02, 23.39], [-4.89, 2.98, 24.13], [-5.2, 6.99, 24.13], [-6.68, 3.17, 26.4], [-7.46, 7.18, 26.42], [-5.42, 4.88, 26.44], [-4.67, 0.86, 26.44], [-7.21, 5.12, 28.67], [-6.89, 1.01, 28.66], [-4.95, 7.08, 29.52], [-5.13, 3.06, 29.52], [-7.06, 7.05, 53.47], [-1.45, 7.06, 53.21], [-4.6, 7.06, 53.22], [-5.04, 5.05, 51.75], [-1.01, 5.06, 51.75], [-3.02, 5.03, 50.34], [-3.02, 1.05, 50.34], [-7.06, 7.06, 48.7], [-3.03, 7.06, 48.7], [-1.01, 7.06, 47.06], [-5.05, 7.06, 47.06], [-5.05, 5.05, 45.66], [-1.01, 5.05, 45.66], [-3.03, 5.05, 44.28], [-3.03, 1.03, 44.28], [-7.06, 7.06, 42.63], [-3.03, 7.06, 42.63], [-1.01, 7.06, 40.99], [-5.05, 7.06, 40.99], [-5.05, 5.05, 39.59], [-1.01, 5.05, 39.59], [-3.03, 5.05, 38.21], [-3.03, 1.03, 38.21], [-7.06, 7.06, 36.56], [-3.03, 7.06, 36.56], [-1.03, 7.06, 34.93], [-5.02, 7.06, 34.93], [-5.05, 5.05, 33.51], [-1.02, 5.05, 33.51], [-3.04, 4.61, 32.11], [-3.02, 1.48, 32.11], [-3.03, 7.06, 31.54], [-3.03, 3.03, 53.47], [-5.48, 3.04, 53.21], [-0.57, 3.04, 53.22], [-1.01, 1.03, 51.75], [-5.04, 1.04, 51.75], [-7.06, 1.01, 50.34], [-7.06, 5.07, 50.34], [-3.03, 3.04, 48.7], [-7.06, 3.04, 48.7], [-5.05, 3.04, 47.06], [-1.01, 3.04, 47.06], [-1.01, 1.03, 45.66], [-5.05, 1.03, 45.66], [-7.06, 1.03, 44.28], [-7.06, 5.05, 44.28], [-3.03, 3.04, 42.63], [-7.06, 3.04, 42.63], [-5.05, 3.04, 40.99], [-1.01, 3.04, 40.99], [-1.01, 1.03, 39.59], [-5.05, 1.03, 39.59], [-7.06, 1.03, 38.21], [-7.06, 5.05, 38.21], [-3.03, 3.04, 36.56], [-7.06, 3.04, 36.56], [-5.07, 3.04, 34.93], [-0.99, 3.04, 34.93], [-1.01, 1.03, 33.51], [-5.04, 1.03, 33.51], [-7.06, 0.59, 32.11], [-7.07, 5.49, 32.11], [-7.06, 3.04, 31.54]], "relaxed_positions_A": [[-2.96, 1.01, 7.01], [-3.09, 5.04, 7.01], [-0.83, 2.97, 7.84], [-1.18, 6.99, 7.84], [-2.64, 3.16, 10.08], [-3.42, 7.18, 10.08], [-1.39, 4.87, 10.12], [-0.62, 0.85, 10.13], [-3.18, 5.05, 12.39], [-2.87, 1.04, 12.39], [-1.05, 7.02, 13.13], [-0.96, 3.01, 13.13], [-2.98, 1.0, 15.29], [-3.07, 5.02, 15.29], [-0.85, 2.97, 16.03], [-1.17, 6.99, 16.03], [-2.64, 3.15, 18.24], [-3.41, 7.17, 18.24], [-1.39, 4.88, 18.28], [-0.63, 0.86, 18.28], [-3.18, 5.06, 20.49], [-2.87, 1.04, 20.49], [-1.05, 7.03, 21.23], [-0.96, 3.01, 21.23], [-2.98, 1.01, 23.39], [-3.07, 5.02, 23.39], [-0.85, 2.98, 24.13], [-1.17, 6.99, 24.13], [-2.65, 3.15, 26.36], [-3.4, 7.17, 26.33], [-1.39, 4.88, 26.4], [-0.63, 0.86, 26.4], [-3.21, 5.03, 28.59], [-2.86, 1.08, 28.6], [-1.17, 7.02, 29.36], [-0.85, 3.0, 29.36], [-7.0, 1.01, 7.01], [-7.13, 5.04, 7.01], [-4.87, 2.97, 7.84], [-5.22, 6.99, 7.84], [-6.67, 3.16, 10.08], [-7.45, 7.18, 10.08], [-5.43, 4.87, 10.12], [-4.66, 0.85, 10.13], [-7.22, 5.05, 12.39], [-6.9, 1.04, 12.39], [-5.09, 7.02, 13.13], [-5.0, 3.01, 13.13], [-7.02, 1.0, 15.29], [-7.11, 5.02, 15.29], [-4.89, 2.97, 16.03], [-5.2, 6.99, 16.03], [-6.68, 3.15, 18.24], [-7.44, 7.17, 18.24], [-5.43, 4.88, 18.28], [-4.66, 0.86, 18.28], [-7.22, 5.06, 20.49], [-6.9, 1.04, 20.49], [-5.09, 7.03, 21.23], [-5.0, 3.01, 21.23], [-7.02, 1.01, 23.39], [-7.11, 5.02, 23.39], [-4.89, 2.98, 24.13], [-5.2, 6.99, 24.13], [-6.68, 3.15, 26.33], [-7.44, 7.17, 26.36], [-5.44, 4.89, 26.38], [-4.65, 0.87, 26.38], [-7.22, 5.1, 28.6], [-6.88, 1.01, 28.59], [-4.97, 7.06, 29.38], [-5.12, 3.04, 29.38], [-7.06, 7.04, 53.33], [-1.45, 7.05, 53.07], [-4.6, 7.05, 53.08], [-5.04, 5.04, 51.61], [-1.01, 5.04, 51.61], [-3.02, 5.02, 50.2], [-3.02, 1.04, 50.2], [-7.06, 7.05, 48.56], [-3.03, 7.05, 48.56], [-1.01, 7.05, 46.92], [-5.04, 7.05, 46.92], [-5.04, 5.04, 45.52], [-1.01, 5.04, 45.52], [-3.03, 5.04, 44.14], [-3.03, 1.02, 44.14], [-7.06, 7.05, 42.49], [-3.03, 7.05, 42.49], [-1.01, 7.05, 40.85], [-5.04, 7.05, 40.85], [-5.04, 5.04, 39.45], [-1.01, 5.04, 39.45], [-3.03, 5.04, 38.07], [-3.03, 1.02, 38.07], [-7.06, 7.05, 36.42], [-3.03, 7.05, 36.42], [-1.03, 7.05, 34.78], [-5.02, 7.05, 34.78], [-5.05, 5.04, 33.36], [-1.01, 5.04, 33.36], [-3.03, 4.57, 31.93], [-3.02, 1.49, 31.93], [-3.02, 7.05, 31.45], [-3.03, 3.02, 53.33], [-5.48, 3.03, 53.07], [-0.57, 3.03, 53.08], [-1.0, 1.02, 51.61], [-5.04, 1.03, 51.61], [-7.06, 1.0, 50.2], [-7.06, 5.06, 50.2], [-3.03, 3.03, 48.56], [-7.06, 3.03, 48.56], [-5.04, 3.03, 46.92], [-1.01, 3.03, 46.92], [-1.01, 1.02, 45.52], [-5.04, 1.02, 45.52], [-7.06, 1.02, 44.14], [-7.06, 5.04, 44.14], [-3.03, 3.03, 42.49], [-7.06, 3.03, 42.49], [-5.04, 3.03, 40.85], [-1.01, 3.03, 40.85], [-1.01, 1.02, 39.45], [-5.04, 1.02, 39.45], [-7.06, 1.02, 38.07], [-7.06, 5.04, 38.07], [-3.03, 3.03, 36.42], [-7.06, 3.03, 36.42], [-5.07, 3.03, 34.78], [-0.99, 3.03, 34.78], [-1.01, 1.02, 33.36], [-5.04, 1.02, 33.36], [-7.06, 0.55, 31.93], [-7.07, 5.51, 31.93], [-7.07, 3.03, 31.45]], "largest_force_eV_per_A": 0.047}, "notes_on_the_results": {"warnings": ["AlInAs₂'s bare levels, and so the dipole, are those of its partly filled plane, and may be far from a real surface's. So may the line-up, where the crystals hardly bond.", "In r²SCAN's narrower gaps the two crystals' bands overlap, so charge that passes between them may make the offsets too small."]}, "run_times": ["structure search with the learned potential PET-MAD and D3 (136 atoms): 171 s on 16 vCPUs (Intel Xeon).", "r²SCAN+rVV10 potentials and edges of a bulk crystal in our DFT code, 2 runs (4 to 12 atoms): 4 to 9 s each on 16 vCPUs (AMD EPYC).", "HSE06 band edges of a bulk crystal in our DFT code (12 atoms): 29 s on 16 vCPUs (AMD EPYC).", "HSE06 band edges of a bulk crystal in our DFT code (4 atoms): 7 s on 16 vCPUs (AMD EPYC).", "r²SCAN+rVV10 relaxation of a slab in our DFT code, 3 runs (64 to 136 atoms): 54 to 280 s each on 16 vCPUs (AMD EPYC, Intel Xeon).", "r²SCAN+rVV10 single point of a slab in our DFT code, 3 runs (64 to 136 atoms): 91 to 264 s each on 16 vCPUs (AMD EPYC)."]}